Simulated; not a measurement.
{"material": "Fm-3m TiC(100) on Cmcm TlI(010)", "family": "metals on semiconductors and insulators", "design": {"substrate": "TlI", "film": "TiC", "fit": 1}, "method": "One abrupt interface between two stoichiometric slabs in vacuum, at 0 K, with the film strained to the substrate. Indices are on the axes of each space group's standard setting. Each crystal was relaxed beforehand in r²SCAN+rVV10 in VASP. The learned potential PET-MAD ranked its faces and endings, and with D3 chose the arrangement, and but for magnetic metals and some other magnets set the film's thinning and inner displacements and each slab's far face, which DFT holds as they are. r²SCAN+rVV10 in our DFT code (PAW, 480 eV, dipole correction) relaxed up to 6 Å on each side of the interface, and the same atoms of each slab alone, for up to three pairs of endings. The values are those of the pair with the highest work of separation less the cost of its two cuts, which is the potential's less what the bare slabs gain in DFT. Band edges are those of the unstrained bulk crystals in HSE06, plus any spin–orbit shift, lined up by the atoms' potentials in each slab's middle, and followed to the interface along any field there. The spin–orbit shifts of TlI are HSE06's own, on that build. They're how far the whole zone's edges move, against the mean potential, when the coupling is turned on.", "check_against_measurements": {"summary": "The barriers were compared with published measurements on 249 pairs, whatever face was measured and with a pair's two barriers related by its measured gap, and were 0.45 eV off for electrons and 0.53 for holes (root mean square), with the largest misses on wide gaps. Their differences between two substrates under one metal beat predicting none, though for electrons only narrowly without the gaps of over 5 eV, but those between two metals on one substrate didn't: they were 0.44 eV off against 0.38, though 70% of those measured at 0.2 eV or more had the right sign. The works were compared with those of 62 pairs, mostly from liquid drops on ceramics or glass and then raised by 28% (the median by which the solid metals' calculated surface energies exceed their liquids' measured surface tensions), and were 0.76 J/m² too high on average, most of all on nitrides, SiC and diamond, and their differences were worse than predicting none (1.04 against 0.54 J/m²). The dipole is unchecked. Where two metals' barriers were calculated to differ by 0.65 eV or more, the measured difference was typically a third of that, so a ranking of metals is the calculation's, and may not hold in real contacts. The 25 electron barriers that were calculated at 0.6 eV or less, with 1.5 eV or more for holes, were 0.5 eV too low on average. About a fifth of the library was added after this comparison: most of its magnets, ordered alloys and semimetals, every crystal of over 24 atoms, and those with Pr, Nd or a noble gas. Eleven electron barriers with those metals, seven of them Cr's, were then 0.77 eV off, or 0.43 without Cr on BN, which was 2.2 eV too low. Three more were stopped unfinished.", "properties": {"electron barrier": {"bar": "missed, with an error in a change of substrate of 0.63 eV, against a bar of 0.40 and 1.31 for predicting no change", "least_change_taken_as_resolved": "0.65 eV"}, "hole barrier": {"bar": "missed, with an error in a change of substrate of 0.80 eV, against a bar of 0.40 and 1.71 for predicting no change", "least_change_taken_as_resolved": "0.8 eV"}}, "failed": {"a barrier's change between two metals on one substrate": "an error of 0.44 eV, against a bar of 0.40 and 0.38 for predicting no change", "work of separation": "an error in a change of 1.04 J/m², against a bar of 0.45 and 0.54 for predicting no change"}}, "known_limit": "Against measurements of liquid metals on crystals with a gap, this method's works of separation did worse than predicting no change. They are those of ideal, clean faces, and can be many times the measured ones, above all on diamond, SiC and nitrides. Our DFT code often warns that a k-mesh, which is shifted off Γ, lacks the crystal's symmetry. For 107 bulk crystals with that warning, the HSE06 gaps were within 0.1 eV of VASP's. Its effect on the slabs is untested.", "warnings": ["Nothing tests how far the two crystals would react in time, or whether this interface could be grown. Other faces, endings or oxygen contents can give very different values."], "caution": "Some of these results are doubtful; see the notes after them.", "substrate": {"formula": "TlI", "space_group": "Cmcm", "lattice_lengths_A": [4.593, 12.852, 5.215], "face": "(010)", "cells_in_the_ending": 1, "outer_planes_before_relaxing": "Tl, I at 0.4 Å", "on_the_relaxed_bare_face": "each element's outermost atom lies at a depth of 0.0 Å for Tl and 0.2 Å for I", "hse06_gap_eV": 2.14, "r2scan_rvv10_gap_without_spin_orbit_coupling_eV": 2.4, "spin_orbit_coupling_included": true, "bare_ionisation_energy_eV": 5.34, "bare_electron_affinity_eV": 3.2}, "film": {"formula": "TiC", "space_group": "Fm-3m", "lattice_lengths_A": [4.326, 4.326, 4.326], "face": "(100)", "cells_in_the_ending": 1, "outer_planes_before_relaxing": "TiC, TiC at 2.2 Å", "on_the_relaxed_bare_face": "each element's outermost atom lies at a depth of 0.0 Å for C and 0.1 Å for Ti", "note": "The lattice lengths are the unstrained crystal's, and the bare levels the strained film's.", "bare_work_function_eV": 4.56}, "fit": "13 cells of TiC(100) on 5 of TlI(010), with [01-3] along [10-1], in 119.8 Å² and 216 atoms; the film is strained by +1.6% and −3.1% in the plane and +0.6% along its normal", "values": {"electron_barrier_eV": 1.11, "hole_barrier_eV": 1.03, "work_of_separation_J_per_m2": 0.47, "shortest_distance_across_A": 3.15, "interface_dipole_eV": 0.26}, "standard_errors": {}, "definitions": {"electron_barrier_eV": "The substrate's conduction edge less the Fermi level.", "hole_barrier_eV": "The Fermi level less the substrate's valence edge.", "work_of_separation_J_per_m2": "The energy to part the interface into two relaxed slabs, with the film still strained.", "shortest_distance_across_A": "The shortest distance between an atom of the substrate and one of the film.", "interface_dipole_eV": "How far joining raises the film's levels against the substrate's, from where a common vacuum level puts them."}, "search": ["the learned potential PET-MAD, with D3's dispersion, relaxed 32 placings, and has a work of separation of 0.52 J/m² for this one", "TlI ends, before relaxing and in one cell of its face, in Tl, I at 0.4 Å", "TiC ends, before relaxing and in one cell of its face, in TiC, TiC at 2.2 Å"], "other_endings": [], "bonding": "shortest distance across 3.15 Å (C–Tl, the film's atom first); contacts within 1.17 times their covalent radii and 0.7 Å of both atoms' shortest: Ti–Tl 5.0 per nm² at 3.16–3.53 Å, Ti–I 2.5 per nm² at 3.22–3.30 Å", "structure": {"cell_A": [[4.593, 5.215, 0.0], [-13.778, 10.43, 0.0], [0.0, 0.0, 44.8]], "symbols": "Tl I I Tl Tl I I Tl Tl I I Tl Tl I I Tl Tl I I Tl Tl I I Tl Tl I I Tl Tl I I Tl Tl I I Tl Tl I I Tl Tl I I Tl Tl I I Tl Tl I I Tl Tl I I Tl Tl I I Tl Ti C Ti C Ti C Ti C Ti C Ti C Ti C Ti C Ti C Ti C Ti C Ti C Ti C Ti C Ti C Ti C Ti C Ti C Ti C Ti C Ti C Ti C Ti C Ti C Ti C Ti C Ti C Ti C Ti C Ti C Ti C Ti C Ti C Ti C Ti C Ti C Ti C Ti C Ti C Ti C Ti C Ti C Ti C Ti C Ti C Ti C Ti C Ti C Ti C Ti C Ti C Ti C Ti C Ti C Ti C Ti C Ti C Ti C Ti C Ti C Ti C Ti C Ti C Ti C Ti C Ti C Ti C Ti C Ti C Ti C Ti C Ti C Ti C Ti C Ti C Ti C Ti C Ti C", "substrate_atoms": 60, "positions_from_the_learned_potential_A": [[-11.48, 9.11, 7.28], [-4.6, 11.73, 7.63], [-11.47, 9.13, 10.59], [-4.59, 11.74, 10.95], [-9.19, 9.13, 13.69], [-6.89, 11.73, 14.09], [-9.19, 14.34, 17.01], [-6.89, 11.73, 17.41], [-11.47, 9.14, 20.21], [-4.77, 11.57, 20.45], [-11.48, 9.14, 23.56], [-4.98, 11.3, 23.82], [-2.3, 9.11, 7.28], [-0.01, 6.52, 7.63], [-2.29, 9.13, 10.59], [0.0, 6.52, 10.95], [-4.59, 3.91, 13.69], [-2.3, 6.52, 14.09], [-4.59, 9.13, 17.01], [-2.3, 6.52, 17.41], [-2.24, 9.22, 20.17], [-0.04, 6.51, 20.45], [-2.18, 9.5, 23.54], [-0.12, 6.5, 23.81], [-6.89, 9.11, 7.28], [-4.6, 6.52, 7.63], [-6.88, 9.13, 10.59], [-4.59, 6.52, 10.95], [-4.59, 9.13, 13.69], [-6.89, 6.52, 14.09], [-9.19, 9.13, 17.01], [-6.89, 6.52, 17.41], [-7.02, 8.95, 20.18], [-4.48, 6.59, 20.47], [-7.17, 8.38, 23.49], [-4.31, 6.56, 23.8], [2.29, 3.9, 7.28], [-9.19, 11.73, 7.63], [2.3, 3.92, 10.59], [-9.18, 11.74, 10.95], [-9.19, 14.34, 13.69], [-11.48, 11.73, 14.09], [0.0, 3.91, 17.01], [-11.48, 11.73, 17.41], [2.49, 4.15, 20.25], [-9.17, 11.75, 20.48], [2.7, 4.67, 23.54], [-8.93, 11.47, 23.79], [-2.3, 3.9, 7.28], [-0.01, 1.3, 7.63], [-2.29, 3.92, 10.59], [0.0, 1.31, 10.95], [-0.0, 3.91, 13.69], [2.3, 6.52, 14.09], [-4.59, 3.91, 17.01], [2.3, 6.52, 17.41], [-2.28, 3.86, 20.17], [0.25, 1.53, 20.47], [-2.33, 3.61, 23.54], [0.52, 1.75, 23.8], [-6.71, 9.61, 37.42], [-7.59, 7.6, 37.52], [-7.59, 7.6, 35.32], [-6.71, 9.61, 35.34], [-6.71, 9.61, 33.17], [-7.59, 7.6, 33.18], [-7.59, 7.6, 31.0], [-6.71, 9.61, 31.0], [-6.71, 9.61, 28.86], [-7.59, 7.6, 28.81], [-7.59, 7.63, 26.69], [-6.7, 9.63, 26.7], [-7.77, 12.42, 37.42], [-8.65, 10.41, 37.52], [-8.65, 10.41, 35.32], [-7.77, 12.41, 35.34], [-7.77, 12.42, 33.17], [-8.65, 10.41, 33.18], [-8.65, 10.41, 31.01], [-7.77, 12.42, 31.0], [-7.77, 12.43, 28.86], [-8.66, 10.41, 28.85], [-8.65, 10.42, 26.79], [-7.78, 12.41, 26.65], [-9.54, 8.4, 37.42], [-5.83, 11.61, 37.52], [-5.83, 11.61, 35.32], [-9.54, 8.4, 35.34], [-9.54, 8.4, 33.17], [-5.83, 11.61, 33.18], [-5.82, 11.62, 31.01], [-9.54, 8.4, 31.0], [-9.54, 8.41, 28.84], [-5.82, 11.62, 28.84], [-5.83, 11.61, 26.79], [-9.53, 8.41, 26.66], [2.12, 3.59, 37.42], [1.24, 1.58, 37.52], [1.24, 1.59, 35.32], [2.12, 3.59, 35.34], [2.12, 3.59, 33.17], [1.24, 1.58, 33.18], [1.23, 1.58, 31.01], [2.12, 3.59, 31.01], [2.12, 3.59, 28.86], [1.23, 1.58, 28.85], [1.24, 1.59, 26.79], [2.1, 3.56, 26.72], [-8.83, 15.22, 37.42], [-9.71, 13.22, 37.52], [-9.71, 13.22, 35.32], [-8.83, 15.22, 35.34], [-8.83, 15.22, 33.17], [-9.71, 13.22, 33.18], [-9.71, 13.22, 31.01], [-8.83, 15.22, 31.0], [-8.83, 15.22, 28.84], [-9.71, 13.21, 28.84], [-9.73, 13.21, 26.78], [-8.84, 15.22, 26.67], [-10.6, 11.21, 37.42], [-11.48, 9.21, 37.52], [-11.48, 9.21, 35.32], [-10.6, 11.21, 35.34], [-10.6, 11.21, 33.17], [-11.48, 9.21, 33.18], [-11.48, 9.21, 31.01], [-10.6, 11.21, 31.0], [-10.6, 11.2, 28.86], [-11.48, 9.21, 28.81], [-11.48, 9.21, 26.66], [-10.6, 11.22, 26.64], [1.06, 6.4, 37.42], [0.18, 4.39, 37.52], [0.18, 4.39, 35.32], [1.06, 6.4, 35.34], [1.06, 6.4, 33.17], [0.18, 4.39, 33.18], [0.18, 4.39, 31.01], [1.06, 6.4, 31.0], [1.07, 6.41, 28.85], [0.17, 4.39, 28.84], [0.17, 4.38, 26.78], [1.06, 6.39, 26.63], [-0.71, 2.39, 37.42], [3.0, 5.6, 37.52], [3.0, 5.6, 35.32], [-0.71, 2.39, 35.34], [-0.7, 2.39, 33.17], [3.01, 5.6, 33.18], [3.0, 5.6, 31.01], [-0.71, 2.38, 31.0], [-0.72, 2.38, 28.85], [3.0, 5.59, 28.82], [3.0, 5.57, 26.69], [-0.7, 2.37, 26.64], [-2.82, 8.0, 37.42], [-3.71, 6.0, 37.52], [-3.71, 6.0, 35.32], [-2.82, 8.0, 35.34], [-2.82, 8.0, 33.17], [-3.71, 6.0, 33.18], [-3.71, 5.99, 31.01], [-2.82, 8.0, 31.0], [-2.82, 8.01, 28.86], [-3.71, 6.0, 28.84], [-3.7, 6.0, 26.79], [-2.83, 7.99, 26.68], [-4.59, 3.99, 37.42], [-0.88, 7.2, 37.52], [-0.88, 7.2, 35.32], [-4.59, 3.99, 35.34], [-4.59, 3.99, 33.17], [-0.88, 7.2, 33.18], [-0.88, 7.21, 31.01], [-4.59, 3.99, 31.0], [-4.59, 3.99, 28.84], [-0.88, 7.2, 28.84], [-0.89, 7.19, 26.78], [-4.59, 3.99, 26.65], [-1.76, 5.19, 37.42], [-2.65, 3.19, 37.52], [-2.65, 3.19, 35.32], [-1.77, 5.19, 35.34], [-1.76, 5.2, 33.17], [-2.65, 3.19, 33.18], [-2.65, 3.19, 31.0], [-1.77, 5.19, 31.0], [-1.77, 5.19, 28.86], [-2.65, 3.18, 28.81], [-2.65, 3.2, 26.66], [-1.76, 5.21, 26.68], [-3.88, 10.81, 37.42], [-4.77, 8.81, 37.52], [-4.77, 8.81, 35.32], [-3.88, 10.81, 35.34], [-3.88, 10.81, 33.17], [-4.77, 8.8, 33.18], [-4.77, 8.81, 31.01], [-3.88, 10.81, 31.0], [-3.87, 10.82, 28.85], [-4.77, 8.81, 28.84], [-4.77, 8.81, 26.78], [-3.89, 10.82, 26.63], [-5.65, 6.8, 37.42], [-1.94, 10.01, 37.52], [-1.94, 10.01, 35.32], [-5.65, 6.8, 35.34], [-5.65, 6.8, 33.17], [-1.94, 10.01, 33.18], [-1.94, 10.01, 31.0], [-5.65, 6.8, 31.0], [-5.66, 6.79, 28.84], [-1.94, 10.01, 28.81], [-1.94, 10.0, 26.66], [-5.65, 6.8, 26.63]], "relaxed_positions_A": [[-11.48, 9.11, 7.28], [-4.6, 11.73, 7.63], [-11.47, 9.13, 10.59], [-4.59, 11.74, 10.95], [-9.19, 9.13, 13.69], [-6.89, 11.73, 14.09], [-9.19, 14.34, 17.01], [-6.89, 11.73, 17.41], [-11.47, 9.14, 20.15], [-4.74, 11.58, 20.43], [-11.46, 9.13, 23.49], [-4.93, 11.43, 23.75], [-2.3, 9.11, 7.28], [-0.01, 6.52, 7.63], [-2.29, 9.13, 10.59], [0.0, 6.52, 10.95], [-4.59, 3.91, 13.69], [-2.3, 6.52, 14.09], [-4.59, 9.13, 17.01], [-2.3, 6.52, 17.41], [-2.24, 9.21, 20.13], [-0.04, 6.48, 20.42], [-2.21, 9.46, 23.48], [-0.11, 6.47, 23.74], [-6.89, 9.11, 7.28], [-4.6, 6.52, 7.63], [-6.88, 9.13, 10.59], [-4.59, 6.52, 10.95], [-4.59, 9.13, 13.69], [-6.89, 6.52, 14.09], [-9.19, 9.13, 17.01], [-6.89, 6.52, 17.41], [-7.01, 8.97, 20.12], [-4.5, 6.59, 20.44], [-7.13, 8.57, 23.42], [-4.38, 6.56, 23.75], [2.29, 3.9, 7.28], [-9.19, 11.73, 7.63], [2.3, 3.92, 10.59], [-9.18, 11.74, 10.95], [-9.19, 14.34, 13.69], [-11.48, 11.73, 14.09], [0.0, 3.91, 17.01], [-11.48, 11.73, 17.41], [2.47, 4.09, 20.13], [-9.17, 11.74, 20.41], [2.65, 4.43, 23.41], [-9.08, 11.65, 23.7], [-2.3, 3.9, 7.28], [-0.01, 1.3, 7.63], [-2.29, 3.92, 10.59], [0.0, 1.31, 10.95], [0.0, 3.91, 13.69], [2.3, 6.52, 14.09], [-4.59, 3.91, 17.01], [2.3, 6.52, 17.41], [-2.3, 3.86, 20.13], [0.19, 1.49, 20.44], [-2.32, 3.6, 23.49], [0.42, 1.61, 23.75], [-6.71, 9.61, 37.46], [-7.59, 7.6, 37.57], [-7.59, 7.6, 35.36], [-6.71, 9.61, 35.38], [-6.71, 9.61, 33.21], [-7.59, 7.6, 33.22], [-7.59, 7.6, 31.05], [-6.71, 9.61, 31.04], [-6.71, 9.61, 28.91], [-7.59, 7.6, 28.86], [-7.59, 7.62, 26.76], [-6.7, 9.63, 26.73], [-7.77, 12.42, 37.46], [-8.65, 10.41, 37.57], [-8.65, 10.41, 35.36], [-7.77, 12.41, 35.38], [-7.77, 12.42, 33.21], [-8.65, 10.41, 33.22], [-8.65, 10.41, 31.05], [-7.77, 12.42, 31.04], [-7.77, 12.42, 28.9], [-8.66, 10.41, 28.87], [-8.65, 10.42, 26.81], [-7.77, 12.41, 26.68], [-9.54, 8.4, 37.46], [-5.83, 11.61, 37.57], [-5.83, 11.61, 35.36], [-9.54, 8.4, 35.38], [-9.54, 8.4, 33.21], [-5.83, 11.61, 33.22], [-5.82, 11.61, 31.05], [-9.54, 8.4, 31.04], [-9.54, 8.4, 28.89], [-5.82, 11.62, 28.88], [-5.82, 11.61, 26.81], [-9.53, 8.41, 26.69], [2.12, 3.59, 37.46], [1.24, 1.58, 37.57], [1.24, 1.59, 35.36], [2.12, 3.59, 35.38], [2.12, 3.59, 33.21], [1.24, 1.58, 33.22], [1.24, 1.58, 31.05], [2.12, 3.59, 31.04], [2.12, 3.59, 28.91], [1.24, 1.58, 28.88], [1.24, 1.59, 26.81], [2.11, 3.57, 26.73], [-8.83, 15.22, 37.46], [-9.71, 13.22, 37.57], [-9.71, 13.22, 35.36], [-8.83, 15.22, 35.38], [-8.83, 15.22, 33.21], [-9.71, 13.22, 33.22], [-9.71, 13.22, 31.05], [-8.83, 15.22, 31.04], [-8.82, 15.22, 28.89], [-9.71, 13.22, 28.87], [-9.72, 13.21, 26.8], [-8.84, 15.22, 26.69], [-10.6, 11.21, 37.46], [-11.48, 9.21, 37.57], [-11.48, 9.21, 35.36], [-10.6, 11.21, 35.38], [-10.6, 11.21, 33.21], [-11.48, 9.21, 33.22], [-11.48, 9.21, 31.05], [-10.6, 11.21, 31.04], [-10.6, 11.2, 28.9], [-11.48, 9.21, 28.86], [-11.48, 9.21, 26.71], [-10.59, 11.22, 26.67], [1.06, 6.4, 37.46], [0.18, 4.39, 37.57], [0.18, 4.39, 35.36], [1.06, 6.4, 35.38], [1.06, 6.4, 33.21], [0.18, 4.39, 33.22], [0.18, 4.39, 31.05], [1.06, 6.4, 31.04], [1.07, 6.4, 28.9], [0.18, 4.39, 28.88], [0.18, 4.39, 26.81], [1.06, 6.39, 26.67], [-0.71, 2.39, 37.46], [3.0, 5.6, 37.57], [3.0, 5.6, 35.36], [-0.71, 2.38, 35.38], [-0.71, 2.39, 33.21], [3.0, 5.59, 33.22], [3.01, 5.59, 31.05], [-0.71, 2.38, 31.04], [-0.72, 2.38, 28.9], [3.0, 5.6, 28.86], [3.0, 5.58, 26.77], [-0.7, 2.38, 26.68], [-2.83, 8.0, 37.46], [-3.71, 6.0, 37.57], [-3.71, 6.0, 35.36], [-2.83, 8.0, 35.38], [-2.82, 8.0, 33.21], [-3.71, 6.0, 33.22], [-3.71, 6.0, 31.05], [-2.82, 8.0, 31.04], [-2.82, 8.01, 28.9], [-3.71, 5.99, 28.88], [-3.7, 6.01, 26.81], [-2.83, 7.99, 26.71], [-4.59, 3.99, 37.46], [-0.88, 7.2, 37.57], [-0.88, 7.2, 35.36], [-4.59, 3.99, 35.38], [-4.59, 3.99, 33.21], [-0.88, 7.2, 33.22], [-0.88, 7.2, 31.05], [-4.59, 3.99, 31.04], [-4.59, 3.99, 28.89], [-0.88, 7.2, 28.87], [-0.89, 7.19, 26.81], [-4.59, 3.99, 26.68], [-1.77, 5.19, 37.46], [-2.65, 3.19, 37.57], [-2.65, 3.19, 35.36], [-1.77, 5.19, 35.38], [-1.77, 5.2, 33.21], [-2.65, 3.19, 33.22], [-2.65, 3.19, 31.05], [-1.77, 5.19, 31.04], [-1.77, 5.19, 28.9], [-2.65, 3.19, 28.86], [-2.64, 3.2, 26.72], [-1.76, 5.21, 26.7], [-3.89, 10.81, 37.46], [-4.77, 8.8, 37.57], [-4.77, 8.81, 35.36], [-3.89, 10.81, 35.38], [-3.88, 10.81, 33.21], [-4.77, 8.8, 33.22], [-4.77, 8.81, 31.05], [-3.88, 10.81, 31.04], [-3.87, 10.82, 28.9], [-4.77, 8.81, 28.87], [-4.77, 8.81, 26.81], [-3.89, 10.81, 26.67], [-5.65, 6.8, 37.46], [-1.94, 10.01, 37.57], [-1.94, 10.01, 35.36], [-5.65, 6.8, 35.38], [-5.65, 6.8, 33.21], [-1.94, 10.01, 33.22], [-1.94, 10.01, 31.05], [-5.65, 6.8, 31.04], [-5.66, 6.79, 28.9], [-1.94, 10.01, 28.86], [-1.94, 10.0, 26.72], [-5.64, 6.81, 26.67]], "largest_force_eV_per_A": 0.023}, "notes_on_the_results": {"warnings": ["The comparison with measurements had no search of the whole zone, and took every spin–orbit shift from r²SCAN, so it doesn't test how the edges of TlI are found here."]}, "run_times": ["structure search with the learned potential PET-MAD and D3 (216 atoms): 146 s on 16 vCPUs (Intel Xeon).", "r²SCAN+rVV10 potentials and edges of a bulk crystal in our DFT code (4 atoms): 6 s on 16 vCPUs (AMD EPYC).", "HSE06 band edges of a bulk crystal in our DFT code (4 atoms): 13 s on 16 vCPUs (AMD EPYC).", "r²SCAN+rVV10 relaxation of a slab in our DFT code, 3 runs (60 to 216 atoms): 51 to 783 s each on 16 vCPUs (AMD EPYC, Intel Xeon).", "r²SCAN+rVV10 single point of a slab in our DFT code (216 atoms): 374 s on 60 vCPUs (Intel Xeon).", "r²SCAN+rVV10 single point of a slab in our DFT code, 2 runs (60 to 156 atoms): 110 to 405 s each on 16 vCPUs (Intel Xeon).", "HSE06 band edges of TlI, at listed points and over the zone, in our DFT code (4 atoms): 14 s on 16 vCPUs (Intel Xeon).", "HSE06 band edges of TlI over the zone, without and with spin–orbit coupling, each started from r²SCAN, in our DFT code (4 atoms): 87 s on 16 vCPUs (Intel Xeon)."]}